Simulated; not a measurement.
{"formula": "Zr4VN4", "space_group": "I4/m", "property": "orbital make-up of the electronic states", "method": {"name": "r²SCAN, with Löwdin's projections of the states", "program": "our DFT code", "known_error": "In our tests on 61 crystals, our DFT code and VASP agreed within 0.05 eV on a centre and 1 point on a share nine times in ten, but another choice of orbitals often changes a share by 10 to 60% of itself, and typically moves a centre by 0.1 eV, or by 0.3 for an early metal's d and 0.7 for a metal's p."}, "notes": ["Our DFT code projects the states on free atoms' orbitals, made orthogonal by Löwdin's method, and our own script averages over energy, so counts and shares are approximate.", "A shell's centre is the mean energy of the middle 80% of its filled states, over all its element's atoms, and its marks are the means around their 10% and 90% points. Its count includes its share of the bonds, so a formally empty shell has one too.", "What a shell has below the lowest energy that is counted, as in the 2s bands of N, O and F, is left out, so its count can be short.", "Energies are from the Fermi level, and states are counted down to −12 eV. A shell may have gaps between its marks, so its centre is a mean and needn't be a level. Weight in a distant band can pull a mark far out, and the centre too.", "Densities of states are of both spins, and are converged to about 5%, except beside narrow peaks and in dips. Those at the Fermi level are averaged over about 0.1 eV, so beside a steep edge they take in its tail.", "The rest of the states lies in shells that aren't named, such as most elements' outer s, or in no orbital, as between the atoms. Most metals' empty p shells aren't projected on, so their neighbours' counts and shares take in part of that weight.", "The remaining notes are on the crystal's structure and ground state.", "r²SCAN can give a metal moments that are too large, or that the real one lacks, and can choose the wrong order."], "caution": "The crystal's structure or ground state is in some doubt; see the notes after the results.", "values": {"filled_shells": {"Zr 4d": {"electrons_per_atom": 2.6, "centre_eV": -3.72, "lower_mark_eV": -6.5, "upper_mark_eV": -0.6}, "V 3d": {"electrons_per_atom": 3.7, "centre_eV": -1.76, "lower_mark_eV": -5.3, "upper_mark_eV": -0.4}, "N 2p": {"electrons_per_atom": 4.1, "centre_eV": -5.28, "lower_mark_eV": -6.6, "upper_mark_eV": -3.8}}, "states_at_the_fermi_level_per_eV_per_atom": 0.18, "mean_states_per_eV_per_atom_in_ranges_from_the_fermi_level": {"−1.5 to 0 eV": 0.39, "−0.3 to 0 eV": 0.27, "0 to 0.3 eV": 0.27, "0 to 1.5 eV": 0.44}, "shares_at_the_fermi_level_percent": {"Zr 4d": 58, "V 3d": 24, "N 2p": 14, "the rest": 4}, "states_at_the_fermi_level_per_eV_per_atom_of_its_element": {"Zr 4d": 0.23, "V 3d": 0.38, "N 2p": 0.054}}, "structure": {"cell": {"a": 7.047, "c": 4.612}, "sites": [["Zr", "8h", 0.1959, 0.394, 0], ["V", "2a", 0, 0, 0], ["N", "8h", 0.0973, 0.705, 0]], "relaxed_in": "r²SCAN", "starting_structure": "a guess, made by putting other elements into a known structure and scaling its cell"}, "ground_state": {"method": "r²SCAN", "program": "our DFT code", "energy_above_hull_meV_per_atom": 100, "magnetic_order": "antiferromagnetic", "kind_of_order_is_decided_in_this_method": false}, "notes_on_the_results": {"notes": ["Within 1.5 eV of the Fermi level the density of states, per eV and atom and averaged over about 0.1 eV, is highest (0.61) at the upper end of that range. Within 1.5 eV of the Fermi level it is lowest (0.18) at −0.05 eV.", "The remaining notes are on the crystal's structure and ground state.", "The magnetic order is undecided, since the lowest states are too close to rank with confidence.", "The ground state's bands, in r²SCAN, touch or overlap only slightly, and that functional can close a real gap."]}, "run_times": {"this_property": ["Our DFT code, r²SCAN single point with density of states (36 atoms, 100 k-points, 700-point k-mesh for the density of states, spin-polarised): 97 s on 16 vCPUs (AMD EPYC)."]}}